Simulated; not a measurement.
{"material": "I4₁/a CaWO₄(001) on Fm-3m KF(100)", "family": "junctions of semiconductors and insulators", "design": {"substrate": "KF", "film": "CaWO4", "fit": 1}, "method": "One abrupt interface between two stoichiometric slabs in vacuum, at 0 K, with the film strained to the substrate. Indices are on the axes of each space group's standard setting. Each crystal was relaxed beforehand in r²SCAN+rVV10 in VASP. The learned potential PET-MAD ranked its faces and endings, and with D3 chose the arrangement, and but for magnetic metals and some other magnets set the film's thinning and inner displacements and each slab's far face, which DFT holds as they are. r²SCAN+rVV10 in our DFT code (PAW, 480 eV, dipole correction) relaxed up to 6 Å on each side of the interface, and the same atoms of each slab alone, for up to three pairs of endings. The values are those of the pair with the highest work of separation less the cost of its two cuts, which is the potential's less what the bare slabs gain in DFT. Band edges are those of the unstrained bulk crystals in HSE06, plus any spin–orbit shift from r²SCAN in VASP, lined up by the atoms' potentials in each slab's middle, and followed to the interface along any field there.", "check_against_measurements": {"summary": "The valence offsets were compared with published measurements on 103 pairs, whatever face was measured, and the conduction offsets on 40, many of them derived from measured gaps. They were 0.91 and 0.93 eV off (root mean square). Half of the valence offsets were within 0.38 eV, but 19 missed by over 1 eV, and the worst by 3.9 eV. Sorted afterwards, those with a face that is said to be made neutral by a partly filled plane, or with a warning of a field, did no better than predicting no change, and those with a gap of over 6 eV were about 1.2 eV off. The work and the dipole are unchecked. About a fifth of the library was added after this comparison: most of its magnets, ordered alloys and semimetals, every crystal of over 24 atoms, and those with Pr, Nd or a noble gas.", "properties": {"valence offset": {"bar": "missed, with a mean error in a change of 0.92 eV, against a bar of 0.35 and 1.76 for predicting no change", "least_change_taken_as_resolved": "0.95 eV"}, "conduction offset": {"bar": "missed, with a mean error in a change of 0.70 eV, against a bar of 0.35 and 1.42 for predicting no change", "least_change_taken_as_resolved": "0.95 eV"}}}, "known_limit": "Our DFT code often warns that a k-mesh, which is shifted off Γ, lacks the crystal's symmetry. For 107 bulk crystals with that warning, the HSE06 gaps were within 0.1 eV of VASP's. Its effect on the slabs is untested.", "warnings": ["Nothing tests how far the two crystals would react in time, or whether this interface could be grown. Other faces, endings or oxygen contents can give very different values."], "substrate": {"formula": "KF", "space_group": "Fm-3m", "lattice_lengths_A": [5.277, 5.277, 5.277], "face": "(100)", "cells_in_the_ending": 1, "outer_planes_before_relaxing": "KF, KF at 2.6 Å", "on_the_relaxed_bare_face": "each element's outermost atom lies at a depth of 0.0 Å for K and 0.0 Å for F", "hse06_gap_eV": 8.4, "r2scan_rvv10_gap_without_spin_orbit_coupling_eV": 6.93, "spin_orbit_coupling_included": false, "bare_ionisation_energy_eV": 7.69, "bare_electron_affinity_eV": -0.71}, "film": {"formula": "CaWO4", "space_group": "I4_1/a", "lattice_lengths_A": [5.222, 5.222, 11.258], "face": "(001)", "cells_in_the_ending": 1, "outer_planes_before_relaxing": "O₂, CaW at 1.0 Å, O₂ at 2.0 Å, O₂ at 2.8 Å", "on_the_relaxed_bare_face": "each element's outermost atom lies at a depth of 0.0 Å for O, 1.0 Å for W and 1.0 Å for Ca", "note": "The lattice lengths are the unstrained crystal's, and the bare levels the strained film's.", "hse06_gap_eV": 5.58, "r2scan_rvv10_gap_without_spin_orbit_coupling_eV": 4.54, "spin_orbit_coupling_included": true, "bare_ionisation_energy_eV": 8.64, "bare_electron_affinity_eV": 3.06}, "fit": "1 cell of CaWO₄(001) on 2 of KF(100), with [010] along [001], in 27.8 Å² and 70 atoms; the film is strained by +1.1% and +1.1% in the plane and −1.0% along its normal", "values": {"valence_offset_eV": 1.13, "conduction_offset_eV": -1.69, "work_of_separation_J_per_m2": 0.61, "shortest_distance_across_A": 2.31, "interface_dipole_eV": 2.08, "alignment": "straddling (type I), with the lower conduction edge in CaWO₄ and the higher valence edge in CaWO₄"}, "standard_errors": {}, "definitions": {"valence_offset_eV": "The film's valence edge less the substrate's.", "conduction_offset_eV": "The film's conduction edge less the substrate's.", "work_of_separation_J_per_m2": "The energy to part the interface into two relaxed slabs, with the film still strained.", "shortest_distance_across_A": "The shortest distance between an atom of the substrate and one of the film.", "interface_dipole_eV": "How far joining raises the film's levels against the substrate's, from where a common vacuum level puts them."}, "search": ["the learned potential PET-MAD, with D3's dispersion, relaxed 32 placings, and has a work of separation of 0.63 J/m² for this one", "KF ends, before relaxing and in one cell of its face, in KF, KF at 2.6 Å", "CaWO₄ ends, before relaxing and in one cell of its face, in O₂, CaW at 1.0 Å, O₂ at 2.0 Å, O₂ at 2.8 Å"], "other_endings": [], "bonding": "shortest distance across 2.31 Å (Ca–F, the film's atom first); contacts within 1.17 times their covalent radii and 0.7 Å of both atoms' shortest: Ca–F 3.6 per nm² at 2.31 Å, O–K 14.4 per nm² at 2.75–3.00 Å", "structure": {"cell_A": [[3.731, 3.731, 0.0], [-3.731, 3.731, 0.0], [0.0, 0.0, 50.4]], "symbols": "K F K F K F K F K F K F K F K F K F K F K F K F K F K F O O Ca W O O O O Ca W O O O O Ca W O O O O Ca W O O O O Ca W O O O O Ca W O O O O Ca W O O", "substrate_atoms": 28, "positions_from_the_learned_potential_A": [[0.0, 7.46, 6.83], [-1.87, 5.6, 6.85], [-1.86, 5.6, 9.47], [0.0, 0.01, 9.46], [0.0, 0.0, 12.12], [1.87, 1.87, 12.12], [1.87, 1.87, 14.75], [0.0, 0.0, 14.75], [0.0, 0.0, 17.39], [1.87, 1.87, 17.39], [-1.86, 5.59, 20.07], [-3.72, 3.72, 20.06], [0.0, 7.45, 22.8], [-1.86, 5.58, 23.5], [0.0, 3.73, 6.83], [1.87, 5.6, 6.85], [-1.86, 1.87, 9.47], [0.0, 3.74, 9.46], [0.0, 3.73, 12.12], [1.87, 5.6, 12.12], [-1.87, 1.87, 14.75], [0.0, 3.73, 14.75], [0.0, 3.73, 17.39], [-1.87, 1.87, 17.39], [1.87, 5.58, 19.96], [0.01, 3.72, 20.09], [-0.0, 3.72, 22.85], [1.86, 5.59, 22.4], [-2.05, 4.13, 43.57], [2.07, 3.31, 43.57], [-1.85, 1.86, 42.56], [-1.85, 5.59, 42.59], [0.31, 2.14, 41.7], [-0.29, 5.31, 41.7], [-2.23, 3.45, 40.79], [2.25, 4.0, 40.79], [0.01, 3.72, 39.87], [-3.72, 3.72, 39.84], [0.32, 1.47, 38.87], [-0.29, 5.98, 38.87], [1.6, 4.11, 38.01], [-1.57, 3.34, 38.01], [-1.85, 5.59, 37.04], [-1.85, 1.86, 37.04], [0.4, 5.88, 36.06], [-0.38, 1.58, 36.06], [1.49, 3.44, 35.23], [-1.47, 4.01, 35.22], [-3.72, 3.72, 34.25], [0.01, 3.72, 34.25], [0.3, 5.2, 33.27], [-0.26, 2.25, 33.27], [-2.13, 4.11, 32.44], [2.17, 3.34, 32.44], [-1.85, 1.86, 31.46], [-1.85, 5.59, 31.46], [0.4, 2.14, 30.48], [-0.38, 5.31, 30.48], [-2.24, 3.43, 29.63], [2.27, 4.02, 29.62], [0.01, 3.73, 28.65], [-3.72, 3.73, 28.66], [0.25, 1.49, 27.69], [-0.22, 5.97, 27.69], [1.58, 4.0, 26.83], [-1.56, 3.46, 26.83], [-1.86, 5.59, 25.81], [-1.86, 1.86, 26.01], [0.46, 5.82, 24.98], [-0.46, 1.65, 24.97]], "relaxed_positions_A": [[0.0, 7.46, 6.83], [-1.87, 5.6, 6.85], [-1.86, 5.6, 9.47], [0.0, 0.01, 9.46], [0.0, 0.0, 12.12], [1.87, 1.87, 12.12], [1.87, 1.87, 14.75], [0.0, 0.0, 14.75], [0.0, 0.0, 17.39], [1.87, 1.87, 17.39], [-1.86, 5.59, 20.07], [-3.72, 3.72, 20.05], [0.0, 7.46, 22.82], [-1.86, 5.59, 23.5], [0.0, 3.73, 6.83], [1.87, 5.6, 6.85], [-1.86, 1.87, 9.47], [0.0, 3.74, 9.46], [0.0, 3.73, 12.12], [1.87, 5.6, 12.12], [-1.87, 1.87, 14.75], [0.0, 3.73, 14.75], [0.0, 3.73, 17.39], [-1.87, 1.87, 17.39], [1.87, 5.59, 19.97], [0.01, 3.72, 20.09], [0.0, 3.72, 22.87], [1.87, 5.59, 22.4], [-2.05, 4.14, 43.54], [2.07, 3.31, 43.54], [-1.86, 1.86, 42.53], [-1.86, 5.59, 42.56], [0.31, 2.14, 41.67], [-0.29, 5.31, 41.67], [-2.23, 3.45, 40.76], [2.25, 4.01, 40.76], [0.01, 3.73, 39.84], [-3.72, 3.73, 39.81], [0.32, 1.47, 38.84], [-0.29, 5.98, 38.84], [1.6, 4.11, 37.98], [-1.57, 3.34, 37.98], [-1.85, 5.59, 37.0], [-1.85, 1.86, 37.01], [0.4, 5.88, 36.03], [-0.38, 1.58, 36.03], [1.49, 3.44, 35.2], [-1.47, 4.01, 35.19], [-3.72, 3.73, 34.22], [0.01, 3.73, 34.22], [0.3, 5.2, 33.24], [-0.26, 2.25, 33.24], [-2.13, 4.11, 32.41], [2.16, 3.34, 32.41], [-1.85, 1.86, 31.43], [-1.85, 5.59, 31.43], [0.4, 2.15, 30.45], [-0.38, 5.31, 30.45], [-2.25, 3.45, 29.62], [2.27, 4.01, 29.62], [0.01, 3.73, 28.64], [-3.72, 3.73, 28.64], [0.23, 1.49, 27.67], [-0.21, 5.97, 27.67], [1.58, 3.99, 26.83], [-1.57, 3.47, 26.84], [-1.86, 5.59, 25.81], [-1.86, 1.86, 26.02], [0.47, 5.81, 24.97], [-0.46, 1.66, 24.97]], "largest_force_eV_per_A": 0.049}, "run_times": ["structure search with the learned potential PET-MAD and D3 (70 atoms): 181 s on 16 vCPUs (AMD EPYC).", "r²SCAN+rVV10 potentials and edges of a bulk crystal in our DFT code, 2 runs (2 to 12 atoms): 5 to 8 s each on 16 vCPUs (AMD EPYC, Intel Xeon).", "HSE06 band edges of a bulk crystal in our DFT code, 2 runs (2 to 12 atoms): 5 to 14 s each on 16 vCPUs (AMD EPYC).", "r²SCAN+rVV10 relaxation of a slab in our DFT code, 3 runs (28 to 70 atoms): 24 to 107 s each on 16 vCPUs (AMD EPYC).", "r²SCAN+rVV10 single point of a slab in our DFT code, 3 runs (28 to 70 atoms): 11 to 53 s each on 16 vCPUs (AMD EPYC, Intel Xeon)."]}